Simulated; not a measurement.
{"property": "nucleation of a metal on a surface: a small cluster, flat against heaped", "metal": "Sn", "atoms": 3, "substrate": "bare MgO(100)", "series": ["Sn clusters on bare MgO(100), by the number of atoms", "Clusters of 3 atoms on bare MgO(100), by the metal", "Clusters of 3 Sn atoms, by the substrate"], "slab": "The slab was cut from the bulk crystal, with 3 planes, of which the lowest is held. Its back is bare and relaxed. Its cell has 96 atoms.", "method": "Plane-wave PAW DFT, with a dipole correction, a 2×2 k-mesh shifted off Γ and 0.03 eV of Gaussian smearing, from which the energies are extrapolated to none. r²SCAN+rVV10 (cutoff 570 eV) chose the structures. PBEsol (510 eV) and rev-vdW-DF2 (510 eV) relaxed those again wherever they give a value, with no wider search. All are on r²SCAN+rVV10's lattice. In the DFT code each final energy had a search for lower electronic states with collinear spins, which doesn't try every magnetic order. There is no spin–orbit, zero-point or thermal term, and no vibrations were calculated. The free atom is in each method's lowest state, which needn't be the real atom's.", "search": "The learned potentials PET-MAD-S v1.6.0 and PET-OMat-S v1.0.0 (with D3) and a third one relaxed 370 random, grown and altered starts, and any that split or came within 4.3 Å of its periodic image was dropped. r²SCAN+rVV10 at 450 eV on a 1×1 k-mesh shifted off Γ began to relax 13 of their low structures, and went on with 5, of which 1 had the full settings. A potential also chose some of the relaxations' steps, but every structure here ends on DFT's own forces (at most 0.06 eV/Å, or 0.08 in the other relaxed methods).", "definitions": "A cluster is heaped if an atom sits on top of others, or stands over 1.2 Å above one and clearly further from the slab, so an upright one counts. Any other is called flat, and can be tilted, puckered or even three-dimensional. Either may be a saddle. One under which a bond of the slab has parted counts apart, as reacted. Reactions, alloying and defects weren't searched for. But for their difference, the energies are of the lower of flat and heaped, and a positive binding is a gain.", "known_errors": "This method missed our own marks against measurements. In r²SCAN+rVV10, dimers' binding on metals had a median error of 47% (0.09 eV; always guessing the measured median gives 34%), too strong in 6 of 14, with the right sign in 10 of 11 changes over 0.1 eV. Lone atoms' binding, nearly all on metals, had a median error of 26% (0.53 eV; always guessing the measured median gives 15%), too strong in 21 of 26, with the right sign in 48 of 62 changes over 0.1 eV. Whether the flat cluster of six is the lower gave the observed wetting in 50 of 59 pairs, and wrongly said 'wets' in 9 and 'does not wet' in 0, while guessing that metals alone are wetted gets 50. No nitride, silica or passivated face was among these. A search of twice the effort from another seed, on 25 random pairs of this sort, ended over 0.1 eV lower for 8 of 129 structures and as much higher for 1 (by at most 1.2 eV, or 11% of that one's binding against free atoms). It found 6 forms that the first hadn't, and missed 3. With a denser mesh (and a metal one layer thicker) or a wider sheet, the binding per atom of 12 clusters of four against free atoms moved by at most 0.09 eV (2%). Heaped less flat moved by at most 0.11 eV (10% of its mean size), but for one case whose new search missed the lowest heap, by 2.0 eV.", "doubts": ["Some of these results are doubtful; see the notes after them."], "energies_eV": {"binding per atom, against lone adatoms": {"r²SCAN+rVV10": 0.95, "PBEsol": 1.18, "rev-vdW-DF2": 1.07}, "binding of the last atom, against a lone adatom": {"r²SCAN+rVV10": 1.19, "PBEsol": 1.46, "rev-vdW-DF2": 1.32}, "binding per atom, against free atoms": {"r²SCAN+rVV10": 2.47, "PBEsol": 2.57, "rev-vdW-DF2": 2.37}}, "agreement_on_the_sign": {"binding per atom, against lone adatoms": "all 3 methods agree"}, "forms_not_found": {"heaped": "Of the heaped structures that r²SCAN+rVV10 followed, 5 became flat."}, "structures_in_r²SCAN+rVV10": {"surface_cell_ang": [[11.87, 0.0], [0.0, 11.87]], "flat": {"shape": "planar", "raised_atoms": 0, "distances_between_neighbours_ang": [2.98, 2.98, 3.22], "each_atom's_nearest_in_the_slab_ang": ["O 2.33", "O 2.38", "O 2.38"], "heights_over_the_clean_slab's_highest_atom_but_H_ang": [2.33, 2.43, 2.43], "largest_move_of_a_slab_atom_but_H_ang": 0.12, "bader_charge_e": -0.28, "atoms'_Hirshfeld_moments_muB": [0.0, 0.0, 0.0], "moment_of_the_cell_muB": 0.0, "highest_filled_and_lowest_empty_level_on_the_mesh_from_the_vacuum_eV": [-4.09, -3.15], "binding_within_the_cluster_lifted_off_and_frozen_eV": 5.28, "binding_of_that_frozen_cluster_to_the_slab_eV": 2.11, "distance_to_its_periodic_image_ang": 9.0, "atoms_from_its_middle_ang": ["Sn 1.18 1.18 -0.07", "Sn 0.55 -1.73 0.03", "Sn -1.73 0.55 0.03"], "nearest_slab_atoms_ang": ["O 0.96 0.97 -2.38", "O 0.95 -1.98 -2.30", "O -1.98 0.95 -2.30", "Mg -0.57 -0.57 -2.48", "Mg 2.51 2.51 -2.40", "Mg 2.53 -0.51 -2.38", "Mg -0.51 2.53 -2.38", "Mg -0.57 -3.53 -2.39", "Mg -3.53 -0.57 -2.39"]}}, "lone_adatom": {"binding_against_the_free_atom_eV": {"r²SCAN+rVV10": 1.52, "PBEsol": 1.4, "rev-vdW-DF2": 1.3}, "in_r²SCAN+rVV10": {"each_atom's_nearest_in_the_slab_ang": ["O 2.25"], "heights_over_the_clean_slab's_highest_atom_but_H_ang": [2.36], "largest_move_of_a_slab_atom_but_H_ang": 0.11, "bader_charge_e": -0.11, "atoms'_Hirshfeld_moments_muB": [1.4], "moment_of_the_cell_muB": 2.0, "highest_filled_and_lowest_empty_level_on_the_mesh_from_the_vacuum_eV": [-4.03, -2.21]}}, "free_atom's_unpaired_electrons": {"r²SCAN+rVV10": 2.0, "PBEsol": 2.0, "rev-vdW-DF2": 2.0, "HSE06+D3(BJ)": 2.0}, "clean_slab_in_r²SCAN+rVV10": {"band_edges_from_the_vacuum_on_a_2x2_mesh_through_Gamma_eV": [-5.46, -1.36]}, "other_runs": "Those of the lone adatom, the clean slab and the other references are in this pair's record of two atoms, and each smaller cluster's in its own.", "notes_on_the_results": {"doubts": ["The program questioned the state or energy of the lone adatom in HSE06+D3(BJ) (dispersion_reference_change), the free atom in PBEsol (fractionally_occupied_shell) and the free atom in rev-vdW-DF2 (fractionally_occupied_shell)."]}, "run_times": ["relaxations with a learned potential, and not DFT, 4 runs (99 atoms): 1 to 12 s each on one shared H100.", "search for a cluster's structures on the learned potential PET-MAD-S v1.6.0 (99 atoms): 323 s on 8 vCPUs (Intel Xeon).", "search for a cluster's structures on the learned potential PET-OMat-S v1.0.0 (99 atoms): 263 s on 8 vCPUs (Intel Xeon).", "r²SCAN+rVV10 points of a first look at a cluster, in the DFT code, 4 runs (99 atoms): 102 to 437 s each on 8 vCPUs (AMD EPYC, Intel Xeon).", "r²SCAN+rVV10 points of a first look at a cluster (first steps chosen on PET-MAD-S v1.6.0, corrected to them), in the DFT code, 3 runs (99 atoms): 241 to 489 s each on 8 vCPUs (AMD EPYC, AMD EPYC 9755, Intel Xeon).", "r²SCAN+rVV10 points of a first look at a cluster (first steps chosen on PET-OMat-S v1.0.0, corrected to them), in the DFT code, 6 runs (99 atoms): 149 to 606 s each on 8 vCPUs (AMD EPYC, AMD EPYC 9755, Intel Xeon).", "r²SCAN+rVV10 points that relax a cluster (first steps chosen on PET-OMat-S v1.0.0, corrected to them), in the DFT code, 2 runs (99 atoms): 70 to 569 s each on 8 vCPUs (AMD EPYC 9755).", "r²SCAN+rVV10 points that relax a cluster (first steps chosen on PET-MAD-S v1.6.0, corrected to them), in the DFT code (99 atoms): 1,812 s on 8 vCPUs (AMD EPYC 9755).", "r²SCAN+rVV10 points that relax a cluster, with the search for lower states (first steps chosen on PET-OMat-S v1.0.0, corrected to them), in the DFT code (99 atoms): 492 s on 16 vCPUs (Intel Xeon).", "PBEsol points that relax a cluster, with the search for lower states (first steps chosen on PET-OMat-S v1.0.0, corrected to them), in the DFT code (99 atoms): 180 s on 16 vCPUs (AMD EPYC).", "rev-vdW-DF2 points that relax a cluster, with the search for lower states (first steps chosen on PET-OMat-S v1.0.0, corrected to them), in the DFT code (99 atoms): 341 s on 16 vCPUs (Intel Xeon).", "r²SCAN+rVV10 single points of a cluster lifted off its slab, with the search for lower states, in the DFT code (3 atoms): 86 s on 8 vCPUs (AMD EPYC)."]}